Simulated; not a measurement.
{"material": "I4₁/amd ScVO₄(101) on P-4m2 AlGaAs₂(112) [zincblende (110)]", "family": "junctions of semiconductors and insulators", "design": {"substrate": "AlGaAs2", "film": "ScVO4", "fit": 1}, "method": "One abrupt interface between two stoichiometric slabs in vacuum, at 0 K, with the film strained to the substrate. Indices are on the axes of each space group's standard setting. Each crystal was relaxed beforehand in r²SCAN+rVV10 in VASP. The learned potential PET-MAD ranked its faces and endings, and with D3 chose the arrangement, and but for magnetic metals and some other magnets set the film's thinning and inner displacements and each slab's far face, which DFT holds as they are. r²SCAN+rVV10 in our DFT code (PAW, 480 eV, dipole correction) relaxed up to 6 Å on each side of the interface, and the same atoms of each slab alone, for up to three pairs of endings. The values are those of the pair with the highest work of separation less the cost of its two cuts, which is the potential's less what the bare slabs gain in DFT. Band edges are those of the unstrained bulk crystals in HSE06, plus any spin–orbit shift from r²SCAN in VASP, lined up by the atoms' potentials in each slab's middle, and followed to the interface along any field there.", "check_against_measurements": {"summary": "The valence offsets were compared with published measurements on 103 pairs, whatever face was measured, and the conduction offsets on 40, many of them derived from measured gaps. They were 0.91 and 0.93 eV off (root mean square). Half of the valence offsets were within 0.38 eV, but 19 missed by over 1 eV, and the worst by 3.9 eV. Sorted afterwards, those with a face that is said to be made neutral by a partly filled plane, or with a warning of a field, did no better than predicting no change, and those with a gap of over 6 eV were about 1.2 eV off. The work and the dipole are unchecked. About a fifth of the library was added after this comparison: most of its magnets, ordered alloys and semimetals, every crystal of over 24 atoms, and those with Pr, Nd or a noble gas.", "properties": {"valence offset": {"bar": "missed, with a mean error in a change of 0.92 eV, against a bar of 0.35 and 1.76 for predicting no change", "least_change_taken_as_resolved": "0.95 eV"}, "conduction offset": {"bar": "missed, with a mean error in a change of 0.70 eV, against a bar of 0.35 and 1.42 for predicting no change", "least_change_taken_as_resolved": "0.95 eV"}}}, "warnings": ["AlGaAs₂ is a small ordered cell, which stands for a crystal whose mixed atoms are usually disordered. Its gap and band edges may differ from a random one's by a few tenths of an eV.", "Nothing tests how far the two crystals would react in time, or whether this interface could be grown. Other faces, endings or oxygen contents can give very different values."], "caution": "Some of these results are doubtful; see the notes after them.", "substrate": {"formula": "AlGaAs2", "space_group": "P-4m2", "lattice_lengths_A": [3.996, 3.996, 5.672], "face": "(112)", "cells_in_the_ending": 1, "outer_planes_before_relaxing": "AlGaAs₂, AlGaAs₂ at 2.0 Å", "on_the_relaxed_bare_face": "each element's outermost atom lies at a depth of 0.0 Å for As, 0.7 Å for Ga and 0.7 Å for Al", "hse06_gap_eV": 1.75, "r2scan_rvv10_gap_without_spin_orbit_coupling_eV": 1.46, "spin_orbit_coupling_included": true, "bare_ionisation_energy_eV": 5.47, "bare_electron_affinity_eV": 3.72}, "film": {"formula": "ScVO4", "space_group": "I4_1/amd", "lattice_lengths_A": [6.775, 6.775, 6.118], "face": "(101)", "cells_in_the_ending": 1, "outer_planes_before_relaxing": "Sc, O₃ at 0.4 Å, VO at 1.1 Å, VO at 2.3 Å", "on_the_relaxed_bare_face": "each element's outermost atom lies at a depth of 0.0 Å for O, 0.3 Å for Sc and 0.8 Å for V", "note": "The lattice lengths are the unstrained crystal's, and the bare levels the strained film's.", "hse06_gap_eV": 4.14, "r2scan_rvv10_gap_without_spin_orbit_coupling_eV": 2.99, "spin_orbit_coupling_included": false, "bare_ionisation_energy_eV": 7.74, "bare_electron_affinity_eV": 3.6}, "fit": "3 cells of ScVO₄(101) on 2 of AlGaAs₂(112), with [1-1-1] along [1-10], in 90.5 Å² and 232 atoms; the film is strained by +1.2% and −3.6% in the plane and +1.4% along its normal", "values": {"valence_offset_eV": -3.21, "conduction_offset_eV": -0.82, "work_of_separation_J_per_m2": 0.65, "shortest_distance_across_A": 1.83, "interface_dipole_eV": -0.93, "alignment": "staggered (type II), with the lower conduction edge in ScVO₄ and the higher valence edge in AlGaAs₂"}, "standard_errors": {}, "definitions": {"valence_offset_eV": "The film's valence edge less the substrate's.", "conduction_offset_eV": "The film's conduction edge less the substrate's.", "work_of_separation_J_per_m2": "The energy to part the interface into two relaxed slabs, with the film still strained.", "shortest_distance_across_A": "The shortest distance between an atom of the substrate and one of the film.", "interface_dipole_eV": "How far joining raises the film's levels against the substrate's, from where a common vacuum level puts them."}, "search": ["the learned potential PET-MAD, with D3's dispersion, relaxed 32 placings, and has a work of separation of 0.73 J/m² for this one", "AlGaAs₂ ends, before relaxing and in one cell of its face, in AlGaAs₂, AlGaAs₂ at 2.0 Å", "ScVO₄ ends, before relaxing and in one cell of its face, in Sc, O₃ at 0.4 Å, VO at 1.1 Å, VO at 2.3 Å", "AlGaAs₂'s indices are on its ordered cell's axes, and its (112) is the (110) face of its parent zincblende"], "other_endings": [], "bonding": "shortest distance across 1.83 Å (O–Al, the film's atom first); contacts within 1.17 times their covalent radii and 0.7 Å of both atoms' shortest: O–Al 2.2 per nm² at 1.83–1.84 Å, Sc–As 3.3 per nm² at 2.70–3.13 Å", "structure": {"cell_A": [[5.651, 0.0, 0.0], [0.0, 16.013, 0.0], [0.0, 0.0, 53.76]], "symbols": "As Ga Al As As Ga Al As As Ga Al As As Ga Al As As Ga Al As As Ga Al As As Ga Al As As Ga Al As As Ga Al As As Ga Al As As Ga Al As As Ga Al As As Ga Al As As Ga Al As As Ga Al As As Ga Al As As Ga Al As As Ga Al As As Ga Al As As Ga Al As As Ga Al As As Ga Al As Sc O O O O V V O O O O Sc Sc O O O O V V O O O O Sc Sc O O O O V V O O O O Sc Sc O O O O V V O O O O Sc Sc O O O O V V O O O O Sc Sc O O O O V V O O O O Sc Sc O O O O V V O O O O Sc Sc O O O O V V O O O O Sc Sc O O O O V V O O O O Sc Sc O O O O V V O O O O Sc Sc O O O O V V O O O O Sc Sc O O O O V V O O O O Sc", "substrate_atoms": 88, "positions_from_the_learned_potential_A": [[4.04, 1.96, 7.04], [5.23, 3.95, 7.72], [5.23, 7.97, 7.71], [4.07, 5.96, 7.05], [1.42, 7.96, 9.28], [2.84, 1.95, 9.2], [2.84, 5.96, 9.17], [1.42, 3.96, 9.3], [4.21, 5.95, 11.24], [5.63, 7.95, 11.29], [5.64, 3.96, 11.29], [4.22, 1.96, 11.26], [1.41, 3.95, 13.27], [2.83, 5.95, 13.27], [2.83, 1.95, 13.27], [1.41, 7.96, 13.28], [4.24, 1.96, 15.27], [0.0, 3.96, 15.27], [0.0, 7.96, 15.27], [4.24, 5.96, 15.28], [1.41, 7.97, 17.27], [2.83, 1.96, 17.28], [2.83, 5.97, 17.28], [1.41, 3.97, 17.28], [4.24, 5.97, 19.28], [0.0, 7.98, 19.28], [0.0, 3.97, 19.28], [4.24, 1.97, 19.28], [1.41, 3.98, 21.28], [2.83, 5.98, 21.28], [2.83, 1.98, 21.28], [1.41, 7.99, 21.28], [4.24, 1.97, 23.29], [0.02, 3.97, 23.35], [5.61, 7.96, 23.21], [4.22, 5.96, 23.27], [1.46, 7.96, 25.11], [2.8, 2.03, 25.32], [2.87, 5.96, 25.32], [1.4, 4.03, 25.41], [4.18, 6.07, 27.35], [5.33, 15.93, 26.83], [5.6, 4.05, 27.46], [4.21, 2.01, 27.27], [4.04, 9.97, 7.04], [5.23, 11.96, 7.72], [5.23, 15.98, 7.71], [4.07, 13.96, 7.05], [1.42, 15.96, 9.28], [2.84, 9.96, 9.2], [2.84, 13.97, 9.17], [1.42, 11.97, 9.3], [4.21, 13.96, 11.24], [5.63, 15.96, 11.29], [5.64, 11.97, 11.29], [4.22, 9.97, 11.26], [1.41, 11.96, 13.27], [2.83, 13.96, 13.27], [2.83, 9.96, 13.27], [1.41, 15.96, 13.28], [4.24, 9.96, 15.27], [0.0, 11.97, 15.27], [0.0, 15.97, 15.27], [4.24, 13.97, 15.28], [1.41, 15.97, 17.27], [2.83, 9.97, 17.28], [2.83, 13.97, 17.28], [1.41, 11.98, 17.28], [4.24, 13.98, 19.28], [5.65, 15.98, 19.28], [0.0, 11.98, 19.28], [4.24, 9.98, 19.28], [1.41, 11.99, 21.28], [2.83, 13.99, 21.28], [2.83, 9.99, 21.28], [1.41, 15.99, 21.28], [4.27, 10.0, 23.2], [0.02, 12.02, 23.33], [5.65, 15.97, 23.29], [4.2, 13.99, 23.32], [1.5, 15.95, 25.25], [2.79, 10.01, 25.13], [2.87, 13.89, 25.42], [1.34, 11.95, 25.39], [4.21, 13.92, 27.47], [5.33, 8.06, 26.69], [5.39, 11.74, 27.35], [3.88, 9.86, 27.23], [0.5, 1.4, 46.39], [4.77, 0.01, 46.72], [3.24, 13.84, 46.71], [0.58, 13.35, 46.11], [2.09, 0.26, 46.12], [3.47, 15.31, 45.92], [0.7, 13.27, 44.48], [0.24, 1.58, 44.38], [3.61, 15.22, 44.17], [3.05, 2.01, 43.72], [0.78, 14.79, 43.72], [1.7, 0.55, 43.25], [4.61, 14.5, 42.41], [1.36, 2.37, 41.9], [5.54, 0.27, 41.89], [2.72, 15.82, 41.64], [0.48, 13.38, 41.16], [5.65, 1.76, 41.06], [2.95, 15.67, 39.97], [4.35, 14.72, 39.86], [0.22, 1.61, 39.39], [1.58, 15.08, 39.13], [3.07, 1.12, 39.09], [0.16, 13.64, 38.74], [1.28, 0.84, 37.7], [5.52, 15.41, 37.3], [4.02, 13.37, 37.33], [4.99, 2.2, 37.04], [2.74, 15.78, 36.56], [4.15, 14.83, 36.46], [5.22, 2.05, 35.37], [0.96, 1.11, 35.26], [4.34, 14.67, 34.78], [3.86, 1.46, 34.54], [1.52, 14.22, 34.54], [2.43, 0.01, 34.14], [5.4, 13.96, 33.12], [2.14, 1.88, 32.72], [0.64, 15.78, 32.69], [3.43, 15.27, 32.44], [4.99, 2.33, 32.03], [0.75, 1.3, 31.93], [3.62, 15.09, 30.76], [5.02, 14.05, 30.76], [0.88, 1.3, 30.29], [2.22, 14.53, 29.99], [3.92, 0.56, 30.07], [4.64, 2.4, 29.97], [2.39, 12.07, 46.39], [1.01, 10.68, 46.72], [5.13, 8.5, 46.71], [2.46, 8.02, 46.11], [3.97, 10.94, 46.12], [5.36, 9.97, 45.92], [2.58, 7.93, 44.48], [2.12, 12.25, 44.38], [5.49, 9.88, 44.17], [4.94, 12.68, 43.72], [2.66, 9.45, 43.72], [3.58, 11.22, 43.25], [0.84, 9.16, 42.41], [3.24, 13.04, 41.9], [1.77, 10.94, 41.89], [4.61, 10.48, 41.64], [2.36, 8.04, 41.16], [1.88, 12.43, 41.06], [4.83, 10.33, 39.97], [0.58, 9.39, 39.86], [2.11, 12.28, 39.39], [3.47, 9.74, 39.13], [4.96, 11.79, 39.09], [2.05, 8.3, 38.74], [3.17, 11.52, 37.7], [1.75, 10.08, 37.3], [0.25, 8.03, 37.33], [1.22, 12.88, 37.04], [4.63, 10.44, 36.56], [0.38, 9.49, 36.46], [1.45, 12.73, 35.37], [2.85, 11.78, 35.26], [0.55, 9.41, 34.74], [0.09, 12.12, 34.56], [3.46, 8.88, 34.61], [4.3, 10.73, 34.3], [1.72, 8.59, 33.13], [4.02, 12.46, 32.77], [2.97, 10.21, 32.74], [0.75, 9.9, 31.6], [1.24, 12.7, 32.16], [2.7, 11.73, 31.98], [0.38, 9.78, 29.96], [1.44, 8.71, 29.21], [2.8, 11.76, 30.34], [4.5, 9.14, 29.91], [0.38, 11.41, 29.02], [0.99, 13.04, 30.15], [4.27, 6.74, 46.39], [2.89, 5.35, 46.72], [1.36, 3.16, 46.71], [4.35, 2.68, 46.11], [0.21, 5.6, 46.12], [1.59, 4.63, 45.92], [4.47, 2.59, 44.48], [4.01, 6.92, 44.38], [1.73, 4.54, 44.17], [1.17, 7.35, 43.72], [4.54, 4.12, 43.72], [5.47, 5.88, 43.25], [2.73, 3.83, 42.41], [5.12, 7.71, 41.9], [3.65, 5.6, 41.89], [0.84, 5.14, 41.64], [4.25, 2.7, 41.16], [3.76, 7.1, 41.06], [1.07, 4.99, 39.97], [2.46, 4.05, 39.86], [3.99, 6.95, 39.39], [5.35, 4.41, 39.13], [1.19, 6.45, 39.09], [3.93, 2.96, 38.74], [5.05, 6.18, 37.7], [3.63, 4.74, 37.3], [2.13, 2.69, 37.33], [3.1, 7.54, 37.04], [0.86, 5.1, 36.56], [2.26, 4.16, 36.46], [3.33, 7.39, 35.37], [4.73, 6.45, 35.26], [2.39, 4.05, 34.74], [1.99, 6.81, 34.44], [5.29, 3.56, 34.54], [0.52, 5.39, 34.05], [3.56, 3.27, 33.23], [0.13, 7.29, 32.74], [4.26, 5.16, 32.78], [1.27, 4.67, 32.05], [3.0, 7.61, 31.76], [4.44, 6.63, 31.92], [1.64, 4.52, 30.4], [3.08, 3.61, 30.35], [4.75, 6.38, 30.32], [0.4, 3.82, 29.19], [1.94, 6.0, 29.74], [3.15, 7.64, 29.55]], "relaxed_positions_A": [[4.04, 1.96, 7.04], [5.23, 3.95, 7.72], [5.23, 7.97, 7.71], [4.07, 5.96, 7.05], [1.42, 7.96, 9.28], [2.84, 1.95, 9.2], [2.84, 5.96, 9.17], [1.42, 3.96, 9.3], [4.21, 5.95, 11.24], [5.63, 7.95, 11.29], [5.64, 3.96, 11.29], [4.22, 1.96, 11.26], [1.41, 3.95, 13.27], [2.83, 5.95, 13.27], [2.83, 1.95, 13.27], [1.41, 7.96, 13.28], [4.24, 1.96, 15.27], [0.0, 3.96, 15.27], [0.0, 7.96, 15.27], [4.24, 5.96, 15.28], [1.41, 7.97, 17.27], [2.83, 1.96, 17.28], [2.83, 5.97, 17.28], [1.41, 3.97, 17.28], [4.24, 5.97, 19.28], [0.0, 7.98, 19.28], [0.0, 3.97, 19.28], [4.24, 1.97, 19.28], [1.41, 3.98, 21.28], [2.83, 5.98, 21.28], [2.83, 1.98, 21.28], [1.41, 7.99, 21.28], [4.25, 1.97, 23.3], [0.03, 3.97, 23.33], [5.61, 7.95, 23.22], [4.23, 5.95, 23.27], [1.48, 7.95, 25.12], [2.81, 2.02, 25.29], [2.89, 5.95, 25.31], [1.41, 4.01, 25.41], [4.2, 6.04, 27.36], [5.36, 15.91, 26.88], [5.62, 4.02, 27.44], [4.2, 1.99, 27.29], [4.04, 9.97, 7.04], [5.23, 11.96, 7.72], [5.23, 15.98, 7.71], [4.07, 13.96, 7.05], [1.42, 15.96, 9.28], [2.84, 9.96, 9.2], [2.84, 13.97, 9.17], [1.42, 11.97, 9.3], [4.21, 13.96, 11.24], [5.63, 15.96, 11.29], [5.64, 11.97, 11.29], [4.22, 9.97, 11.26], [1.41, 11.96, 13.27], [2.83, 13.96, 13.27], [2.83, 9.96, 13.27], [1.41, 15.96, 13.28], [4.24, 9.96, 15.27], [0.0, 11.97, 15.27], [0.0, 15.97, 15.27], [4.24, 13.97, 15.28], [1.41, 15.97, 17.27], [2.83, 9.97, 17.28], [2.83, 13.97, 17.28], [1.41, 11.98, 17.28], [4.24, 13.98, 19.28], [5.65, 15.98, 19.28], [0.0, 11.98, 19.28], [4.24, 9.98, 19.28], [1.41, 11.99, 21.28], [2.83, 13.99, 21.28], [2.83, 9.99, 21.28], [1.41, 15.99, 21.28], [4.27, 10.0, 23.23], [0.03, 12.01, 23.32], [5.66, 15.95, 23.3], [4.21, 13.97, 23.33], [1.51, 15.94, 25.28], [2.79, 10.0, 25.15], [2.89, 13.88, 25.43], [1.34, 11.94, 25.41], [4.2, 13.91, 27.54], [5.36, 8.02, 26.71], [5.38, 11.72, 27.33], [3.89, 9.8, 27.26], [0.48, 1.42, 46.34], [4.75, 0.03, 46.67], [3.22, 13.85, 46.66], [0.56, 13.37, 46.06], [2.06, 0.28, 46.07], [3.45, 15.33, 45.87], [0.67, 13.29, 44.43], [0.22, 1.6, 44.33], [3.59, 15.23, 44.12], [3.03, 2.03, 43.68], [0.75, 14.81, 43.67], [1.68, 0.56, 43.2], [4.59, 14.52, 42.36], [1.33, 2.39, 41.85], [5.51, 0.28, 41.84], [2.7, 15.84, 41.6], [0.45, 13.4, 41.11], [5.62, 1.78, 41.01], [2.92, 15.69, 39.92], [4.32, 14.74, 39.81], [0.2, 1.63, 39.34], [1.56, 15.1, 39.08], [3.05, 1.13, 39.04], [0.14, 13.66, 38.69], [1.26, 0.86, 37.65], [5.49, 15.43, 37.25], [3.99, 13.39, 37.28], [4.96, 2.22, 36.99], [2.72, 15.8, 36.51], [4.12, 14.85, 36.41], [5.19, 2.07, 35.32], [0.94, 1.13, 35.21], [4.34, 14.67, 34.75], [3.84, 1.45, 34.51], [1.52, 14.24, 34.52], [2.4, 0.03, 34.08], [5.33, 13.95, 33.03], [2.13, 1.88, 32.71], [0.63, 15.77, 32.66], [3.43, 15.27, 32.43], [5.0, 2.33, 32.02], [0.74, 1.29, 31.9], [3.6, 15.09, 30.73], [4.99, 14.02, 30.8], [0.9, 1.31, 30.26], [2.15, 14.61, 29.99], [3.95, 0.56, 30.09], [4.65, 2.42, 29.92], [2.36, 12.09, 46.34], [0.98, 10.7, 46.67], [5.1, 8.52, 46.66], [2.44, 8.03, 46.06], [3.95, 10.96, 46.07], [5.33, 9.99, 45.87], [2.56, 7.95, 44.43], [2.1, 12.27, 44.33], [5.47, 9.9, 44.12], [4.91, 12.7, 43.68], [2.64, 9.47, 43.67], [3.56, 11.24, 43.2], [0.82, 9.18, 42.36], [3.22, 13.06, 41.85], [1.75, 10.96, 41.84], [4.58, 10.5, 41.6], [2.34, 8.06, 41.11], [1.86, 12.45, 41.01], [4.81, 10.35, 39.92], [0.56, 9.4, 39.81], [2.08, 12.3, 39.34], [3.44, 9.76, 39.08], [4.93, 11.81, 39.04], [2.02, 8.32, 38.69], [3.14, 11.54, 37.65], [1.73, 10.1, 37.25], [0.23, 8.05, 37.28], [1.2, 12.9, 36.99], [4.6, 10.46, 36.51], [0.36, 9.51, 36.41], [1.42, 12.75, 35.32], [2.82, 11.8, 35.21], [0.55, 9.43, 34.7], [0.07, 12.14, 34.5], [3.44, 8.91, 34.6], [4.28, 10.76, 34.21], [1.73, 8.61, 33.08], [3.9, 12.47, 32.75], [3.03, 10.18, 32.68], [0.81, 10.02, 31.63], [1.19, 12.73, 32.09], [2.61, 11.7, 31.93], [0.37, 9.81, 29.99], [1.4, 8.7, 29.25], [2.78, 11.81, 30.3], [4.5, 9.17, 30.04], [0.37, 11.4, 29.02], [0.96, 13.09, 30.07], [4.25, 6.75, 46.34], [2.87, 5.36, 46.67], [1.34, 3.18, 46.66], [4.32, 2.7, 46.06], [0.18, 5.62, 46.07], [1.57, 4.65, 45.87], [4.44, 2.61, 44.43], [3.98, 6.93, 44.33], [1.7, 4.56, 44.12], [1.15, 7.37, 43.68], [4.52, 4.13, 43.67], [5.44, 5.9, 43.2], [2.7, 3.85, 42.36], [5.1, 7.72, 41.85], [3.63, 5.62, 41.84], [0.81, 5.16, 41.6], [4.22, 2.72, 41.11], [3.74, 7.11, 41.01], [1.04, 5.01, 39.92], [2.44, 4.07, 39.81], [3.97, 6.96, 39.34], [5.32, 4.42, 39.08], [1.17, 6.47, 39.04], [3.91, 2.98, 38.69], [5.03, 6.2, 37.65], [3.61, 4.76, 37.25], [2.11, 2.71, 37.28], [3.08, 7.56, 36.99], [0.84, 5.12, 36.51], [2.24, 4.17, 36.41], [3.31, 7.41, 35.32], [4.71, 6.46, 35.21], [2.39, 4.04, 34.71], [1.97, 6.82, 34.41], [5.28, 3.58, 34.5], [0.49, 5.41, 33.97], [3.54, 3.31, 33.13], [0.12, 7.34, 32.7], [4.26, 5.18, 32.74], [1.26, 4.7, 32.06], [2.98, 7.61, 31.74], [4.43, 6.67, 31.86], [1.66, 4.53, 30.41], [3.1, 3.6, 30.48], [4.77, 6.42, 30.27], [0.44, 3.84, 29.21], [2.02, 5.99, 29.75], [3.17, 7.69, 29.45]], "largest_force_eV_per_A": 0.064}, "notes_on_the_results": {"warnings": ["The slab of ScVO₄ carries a field, by which its levels are put 0.15 eV higher at the interface than in its middle. The values are less sure for that.", "The joined cell has rearranged, moving an atom of O in ScVO₄ by 1.4 Å, and another search could end elsewhere."]}, "run_times": ["structure search with the learned potential PET-MAD and D3 (232 atoms): 527 s on 16 vCPUs (Intel Xeon).", "r²SCAN+rVV10 potentials and edges of a bulk crystal in our DFT code, 2 runs (4 to 12 atoms): 7 s each on 16 vCPUs (AMD EPYC, Intel Xeon).", "HSE06 band edges of a bulk crystal in our DFT code, 2 runs (4 to 12 atoms): 9 to 10 s each on 16 vCPUs (AMD EPYC).", "r²SCAN+rVV10 relaxation of a slab in our DFT code, 3 runs (88 to 232 atoms): 150 to 1,158 s each on 16 vCPUs (AMD EPYC).", "r²SCAN+rVV10 single point of a slab in our DFT code, 3 runs (88 to 232 atoms): 78 to 311 s each on 16 vCPUs (AMD EPYC, Intel Xeon)."]}